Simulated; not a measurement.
{"material": "I4₁/amd Mo₂N(101) on F-43m Li₂AgSb(110)", "family": "metals on semiconductors and insulators", "design": {"substrate": "Li2AgSb", "film": "Mo2N", "fit": 1}, "method": "One abrupt interface between two stoichiometric slabs in vacuum, at 0 K, with the film strained to the substrate. Indices are on the axes of each space group's standard setting. Each crystal was relaxed beforehand in r²SCAN+rVV10 in VASP. The learned potential PET-MAD ranked its faces and endings, and with D3 chose the arrangement, and but for magnetic metals and some other magnets set the film's thinning and inner displacements and each slab's far face, which DFT holds as they are. r²SCAN+rVV10 in our DFT code (PAW, 480 eV, dipole correction) relaxed up to 6 Å on each side of the interface, and the same atoms of each slab alone, for up to three pairs of endings. The values are those of the pair with the highest work of separation less the cost of its two cuts, which is the potential's less what the bare slabs gain in DFT. Band edges are those of the unstrained bulk crystals in HSE06, plus any spin–orbit shift from r²SCAN in VASP, lined up by the atoms' potentials in each slab's middle, and followed to the interface along any field there.", "check_against_measurements": {"summary": "The barriers were compared with published measurements on 249 pairs, whatever face was measured and with a pair's two barriers related by its measured gap, and were 0.45 eV off for electrons and 0.53 for holes (root mean square), with the largest misses on wide gaps. Their differences between two substrates under one metal beat predicting none, though for electrons only narrowly without the gaps of over 5 eV, but those between two metals on one substrate didn't: they were 0.44 eV off against 0.38, though 70% of those measured at 0.2 eV or more had the right sign. The works were compared with those of 62 pairs, mostly from liquid drops on ceramics or glass and then raised by 28% (the median by which the solid metals' calculated surface energies exceed their liquids' measured surface tensions), and were 0.76 J/m² too high on average, most of all on nitrides, SiC and diamond, and their differences were worse than predicting none (1.04 against 0.54 J/m²). The dipole is unchecked. Where two metals' barriers were calculated to differ by 0.65 eV or more, the measured difference was typically a third of that, so a ranking of metals is the calculation's, and may not hold in real contacts. The 25 electron barriers that were calculated at 0.6 eV or less, with 1.5 eV or more for holes, were 0.5 eV too low on average. About a fifth of the library was added after this comparison: most of its magnets, ordered alloys and semimetals, every crystal of over 24 atoms, and those with Pr, Nd or a noble gas. Eleven electron barriers with those metals, seven of them Cr's, were then 0.77 eV off, or 0.43 without Cr on BN, which was 2.2 eV too low. Three more were stopped unfinished.", "properties": {"electron barrier": {"bar": "missed, with an error in a change of substrate of 0.63 eV, against a bar of 0.40 and 1.31 for predicting no change", "least_change_taken_as_resolved": "0.65 eV"}, "hole barrier": {"bar": "missed, with an error in a change of substrate of 0.80 eV, against a bar of 0.40 and 1.71 for predicting no change", "least_change_taken_as_resolved": "0.8 eV"}}, "failed": {"a barrier's change between two metals on one substrate": "an error of 0.44 eV, against a bar of 0.40 and 0.38 for predicting no change", "work of separation": "an error in a change of 1.04 J/m², against a bar of 0.45 and 0.54 for predicting no change"}}, "known_limit": "Against measurements of liquid metals on crystals with a gap, this method's works of separation did worse than predicting no change. They are those of ideal, clean faces, and can be many times the measured ones, above all on diamond, SiC and nitrides. Our DFT code often warns that a k-mesh, which is shifted off Γ, lacks the crystal's symmetry. For 107 bulk crystals with that warning, the HSE06 gaps were within 0.1 eV of VASP's. Its effect on the slabs is untested.", "warnings": ["Nothing tests how far the two crystals would react in time, or whether this interface could be grown. Other faces, endings or oxygen contents can give very different values."], "caution": "Some of these results are doubtful; see the notes after them.", "substrate": {"formula": "Li2AgSb", "space_group": "F-43m", "lattice_lengths_A": [6.583, 6.583, 6.583], "face": "(110)", "cells_in_the_ending": 1, "outer_planes_before_relaxing": "Li₂AgSb, Li₂AgSb at 2.3 Å", "on_the_relaxed_bare_face": "each element's outermost atom lies at a depth of 0.0 Å for Li, 1.4 Å for Sb and 1.8 Å for Ag", "hse06_gap_eV": 0.67, "r2scan_rvv10_gap_without_spin_orbit_coupling_eV": 0.7, "spin_orbit_coupling_included": true, "bare_ionisation_energy_eV": 2.72, "bare_electron_affinity_eV": 2.06}, "film": {"formula": "Mo2N", "space_group": "I4_1/amd", "lattice_lengths_A": [4.255, 4.255, 7.913], "face": "(101)", "cells_in_the_ending": 1, "outer_planes_before_relaxing": "Mo, Mo at 0.8 Å, MoN at 1.8 Å, MoN at 2.8 Å", "on_the_relaxed_bare_face": "each element's outermost atom lies at a depth of 0.0 Å for Mo and 1.1 Å for N", "note": "The lattice lengths are the unstrained crystal's, and the bare levels the strained film's.", "bare_work_function_eV": 3.8}, "fit": "3 cells of Mo₂N(101) on 2 of Li₂AgSb(110), with [13-1] along [1-1-2], in 61.3 Å² and 152 atoms; the film is strained by +3.6% and +3.1% in the plane and −2.0% along its normal", "values": {"electron_barrier_eV": 0.98, "hole_barrier_eV": -0.31, "work_of_separation_J_per_m2": 2.33, "shortest_distance_across_A": 2.68, "interface_dipole_eV": 0.76}, "standard_errors": {"electron_barrier_eV": 0.31, "hole_barrier_eV": 0.31, "interface_dipole_eV": 0.31}, "definitions": {"electron_barrier_eV": "The substrate's conduction edge less the Fermi level.", "hole_barrier_eV": "The Fermi level less the substrate's valence edge.", "work_of_separation_J_per_m2": "The energy to part the interface into two relaxed slabs, with the film still strained.", "shortest_distance_across_A": "The shortest distance between an atom of the substrate and one of the film.", "interface_dipole_eV": "How far joining raises the film's levels against the substrate's, from where a common vacuum level puts them.", "standard_errors": "Rough allowances for tied endings, a field in a slab, charge in r²SCAN's bands or a semimetal's gap on the k-mesh. They aren't statistical, and leave out the method's own error."}, "search": ["the learned potential PET-MAD, with D3's dispersion, relaxed 48 placings of 3 pairs of endings, and has a work of separation of 2.46 J/m² for this one", "Li₂AgSb ends, before relaxing and in one cell of its face, in Li₂AgSb, Li₂AgSb at 2.3 Å", "Mo₂N ends, before relaxing and in one cell of its face, in Mo, Mo at 0.8 Å, MoN at 1.8 Å, MoN at 2.8 Å"], "other_endings": ["in the same DFT with Mo₂N ending in MoN, Mo at 1.0 Å, Mo at 1.8 Å, MoN at 2.8 Å, which ranks 0.43 J/m² behind: electron barrier 0.92 eV, hole barrier −0.26 eV, dipole +0.92 eV and work of separation 1.77 J/m², with a bare work function of 3.90 eV for Mo₂N and N–Li nearest across (its joined cell's furthest atom, of Li, moved 2.18 Å; less sure, for charge in r²SCAN's own bands, a negative barrier, a rearranged joined cell and a rearranged bare slab)", "in the same DFT with Mo₂N ending in MoN, MoN at 1.0 Å, Mo at 2.0 Å, Mo at 2.8 Å, which ranks 0.52 J/m² behind: electron barrier 0.95 eV, hole barrier −0.29 eV, dipole +0.90 eV and work of separation 1.82 J/m², with a bare work function of 3.91 eV for Mo₂N and N–Li nearest across (its joined cell's furthest atom, of Li, moved 2.21 Å; less sure, for charge in r²SCAN's own bands, a negative barrier, a rearranged joined cell, a rearranged bare slab and the start of a reaction or of mixing)"], "bonding": "shortest distance across 2.68 Å (Mo–Sb, the film's atom first); contacts within 1.17 times their covalent radii and 0.7 Å of both atoms' shortest: Mo–Sb 6.5 per nm² at 2.68–2.98 Å, Mo–Li 24.5 per nm² at 2.73–3.26 Å, Mo–Ag 13.1 per nm² at 2.80–3.32 Å", "structure": {"cell_A": [[4.655, 6.583, 0.0], [-4.655, 6.583, 0.0], [0.0, 0.0, 50.4]], "symbols": "Li Li Ag Sb Li Li Ag Sb Li Li Ag Sb Li Li Ag Sb Li Li Ag Sb Li Li Ag Sb Li Li Ag Sb Li Li Ag Sb Li Li Ag Sb Li Li Ag Sb Li Li Ag Sb Li Li Ag Sb Li Li Ag Sb Li Li Ag Sb Li Li Ag Sb Li Li Ag Sb Li Li Ag Sb Li Li Ag Sb Li Li Ag Sb Li Li Ag Sb Mo N N Mo Mo Mo Mo N N Mo Mo Mo Mo N N Mo Mo Mo Mo N N Mo Mo Mo Mo N N Mo Mo Mo Mo N N Mo Mo Mo Mo N N Mo Mo Mo Mo N N Mo Mo Mo Mo N N Mo Mo Mo Mo N N Mo Mo Mo Mo N N Mo Mo Mo Mo N N Mo Mo Mo", "substrate_atoms": 80, "positions_from_the_learned_potential_A": [[2.33, 3.53, 6.97], [0.0, 1.51, 7.2], [-2.33, 6.36, 7.3], [0.0, 4.94, 6.87], [0.0, 13.04, 9.32], [2.33, 4.83, 9.46], [-0.0, 3.37, 9.3], [-2.33, 8.28, 9.29], [-2.33, 9.87, 11.66], [0.0, 1.65, 11.66], [-2.33, 6.58, 11.66], [-0.0, 4.94, 11.66], [0.0, 6.58, 13.98], [2.33, 4.94, 13.98], [0.0, 3.29, 13.98], [-2.33, 8.23, 13.98], [2.33, 3.29, 16.31], [0.0, 1.65, 16.31], [-2.33, 6.58, 16.31], [-0.0, 4.94, 16.31], [0.0, 0.0, 18.64], [2.33, 4.94, 18.64], [-0.0, 3.29, 18.64], [-2.33, 8.23, 18.64], [2.33, 3.29, 20.97], [0.0, 1.65, 20.97], [-2.33, 6.58, 20.97], [-0.0, 4.94, 20.97], [0.0, 0.0, 23.29], [2.33, 4.94, 23.29], [0.0, 3.29, 23.29], [-2.33, 8.23, 23.29], [-2.34, 9.84, 25.91], [-0.03, 1.45, 25.78], [-2.31, 6.55, 25.46], [0.02, 4.94, 25.63], [0.11, 0.97, 28.97], [3.0, 5.41, 27.95], [-0.03, 3.5, 28.04], [-2.01, 7.77, 28.11], [-2.33, 3.53, 6.97], [0.0, 8.09, 7.2], [2.33, 6.36, 7.3], [0.0, 11.52, 6.87], [0.0, 6.46, 9.32], [-2.33, 4.83, 9.46], [-0.0, 9.95, 9.3], [2.33, 8.28, 9.29], [2.33, 9.87, 11.66], [0.0, 8.23, 11.66], [2.33, 6.58, 11.66], [-0.0, 11.52, 11.66], [0.0, 13.17, 13.98], [-2.33, 4.94, 13.98], [-0.0, 9.87, 13.98], [2.33, 8.23, 13.98], [-2.33, 3.29, 16.31], [0.0, 8.23, 16.31], [2.33, 6.58, 16.31], [-0.0, 11.52, 16.31], [0.0, 6.58, 18.64], [-2.33, 4.94, 18.64], [0.0, 9.87, 18.64], [2.33, 8.23, 18.64], [-2.33, 3.29, 20.97], [0.0, 8.23, 20.97], [2.33, 6.58, 20.97], [-0.0, 11.52, 20.97], [0.0, 6.58, 23.29], [-2.33, 4.94, 23.29], [-0.0, 9.87, 23.29], [2.33, 8.23, 23.29], [-2.3, 3.3, 25.39], [0.02, 8.11, 25.91], [2.32, 6.5, 25.48], [-0.01, 11.49, 25.67], [0.29, 5.96, 28.76], [-2.5, 4.86, 27.48], [0.2, 9.96, 28.93], [2.34, 8.4, 27.63], [0.98, 5.48, 43.3], [0.98, 7.67, 43.53], [-0.89, 5.48, 42.71], [-0.81, 7.67, 42.53], [2.0, 7.68, 41.77], [0.25, 5.46, 40.82], [3.3, 5.48, 39.93], [3.03, 7.67, 39.85], [1.38, 5.48, 39.02], [1.12, 7.69, 38.94], [-0.49, 5.55, 38.12], [2.32, 5.4, 37.09], [0.7, 7.66, 36.26], [0.43, 5.48, 36.21], [3.48, 5.49, 35.33], [3.21, 7.69, 35.27], [1.57, 5.52, 34.45], [-0.26, 7.65, 33.44], [2.7, 7.69, 32.75], [2.49, 5.45, 32.56], [0.85, 7.68, 31.61], [0.55, 5.5, 31.66], [3.51, 5.45, 30.8], [2.24, 7.59, 30.14], [-3.67, 7.68, 43.3], [0.98, 3.28, 43.53], [3.77, 7.68, 42.71], [-0.81, 3.29, 42.53], [2.0, 3.29, 41.77], [0.25, 1.07, 40.82], [-1.36, 7.68, 39.93], [-1.63, 9.86, 39.85], [-3.27, 7.67, 39.02], [1.12, 3.3, 38.94], [-0.49, 1.16, 38.12], [-2.34, 7.59, 37.09], [0.7, 3.27, 36.26], [0.43, 1.09, 36.21], [-1.18, 7.68, 35.33], [-1.45, 9.88, 35.27], [-3.08, 7.74, 34.46], [-0.26, 3.28, 33.42], [-1.98, 9.86, 32.68], [-2.16, 7.66, 32.56], [0.85, 3.3, 31.56], [0.53, 1.09, 31.71], [-1.1, 7.74, 30.83], [2.06, 3.27, 29.98], [0.98, 9.87, 43.3], [-3.67, 5.48, 43.53], [-0.89, 9.87, 42.71], [3.85, 5.48, 42.53], [-2.65, 5.48, 41.77], [0.25, 9.85, 40.82], [-1.36, 3.29, 39.93], [-1.63, 5.47, 39.85], [1.38, 9.87, 39.02], [-3.53, 5.49, 38.94], [-0.49, 9.94, 38.12], [2.32, 9.79, 37.09], [0.7, 12.05, 36.26], [0.43, 9.87, 36.21], [-1.18, 3.29, 35.33], [-1.45, 5.49, 35.27], [1.57, 9.93, 34.47], [-0.26, 12.0, 33.44], [-1.97, 5.49, 32.68], [-2.17, 3.26, 32.57], [-3.81, 5.5, 31.56], [0.57, 9.89, 31.73], [-1.09, 3.34, 30.81], [-2.42, 5.54, 30.09]], "relaxed_positions_A": [[2.33, 3.53, 6.97], [0.0, 1.51, 7.2], [-2.33, 6.36, 7.3], [0.0, 4.94, 6.87], [0.0, 13.04, 9.32], [2.33, 4.83, 9.46], [-0.0, 3.37, 9.3], [-2.33, 8.28, 9.29], [-2.33, 9.87, 11.66], [0.0, 1.65, 11.66], [-2.33, 6.58, 11.66], [0.0, 4.94, 11.66], [0.0, 6.58, 13.98], [2.33, 4.94, 13.98], [0.0, 3.29, 13.98], [-2.33, 8.23, 13.98], [2.33, 3.29, 16.31], [0.0, 1.65, 16.31], [-2.33, 6.58, 16.31], [0.0, 4.94, 16.31], [0.0, 0.0, 18.64], [2.33, 4.94, 18.64], [0.0, 3.29, 18.64], [-2.33, 8.23, 18.64], [2.33, 3.29, 20.97], [0.0, 1.65, 20.97], [-2.33, 6.58, 20.97], [0.0, 4.94, 20.97], [0.0, 0.0, 23.29], [2.33, 4.94, 23.29], [0.0, 3.29, 23.29], [-2.33, 8.23, 23.29], [-2.34, 9.85, 25.78], [-0.02, 1.39, 25.8], [-2.28, 6.56, 25.51], [0.04, 4.93, 25.64], [-0.11, 0.95, 29.12], [2.9, 5.39, 27.95], [0.11, 3.34, 27.93], [-2.22, 7.77, 28.18], [-2.33, 3.53, 6.97], [0.0, 8.09, 7.2], [2.33, 6.36, 7.3], [0.0, 11.52, 6.87], [0.0, 6.46, 9.32], [-2.33, 4.83, 9.46], [-0.0, 9.95, 9.3], [2.33, 8.28, 9.29], [2.33, 9.87, 11.66], [0.0, 8.23, 11.66], [2.33, 6.58, 11.66], [0.0, 11.52, 11.66], [0.0, 13.17, 13.98], [-2.33, 4.94, 13.98], [0.0, 9.87, 13.98], [2.33, 8.23, 13.98], [-2.33, 3.29, 16.31], [0.0, 8.23, 16.31], [2.33, 6.58, 16.31], [0.0, 11.52, 16.31], [0.0, 6.58, 18.64], [-2.33, 4.94, 18.64], [0.0, 9.87, 18.64], [2.33, 8.23, 18.64], [-2.33, 3.29, 20.97], [0.0, 8.23, 20.97], [2.33, 6.58, 20.97], [0.0, 11.52, 20.97], [0.0, 6.58, 23.29], [-2.33, 4.94, 23.29], [0.0, 9.87, 23.29], [2.33, 8.23, 23.29], [-2.29, 3.3, 25.43], [0.01, 8.16, 26.1], [2.31, 6.55, 25.5], [-0.02, 11.5, 25.63], [-0.03, 5.78, 28.77], [-2.66, 4.77, 27.56], [0.03, 9.94, 29.11], [2.33, 8.48, 27.78], [0.79, 5.5, 43.4], [0.79, 7.69, 43.63], [-1.08, 5.5, 42.81], [-1.0, 7.69, 42.63], [1.81, 7.7, 41.87], [0.06, 5.48, 40.91], [3.1, 5.5, 40.03], [2.83, 7.68, 39.94], [1.19, 5.49, 39.11], [0.93, 7.7, 39.04], [-0.69, 5.57, 38.22], [2.12, 5.41, 37.18], [0.51, 7.68, 36.36], [0.24, 5.5, 36.3], [3.28, 5.5, 35.43], [3.01, 7.7, 35.37], [1.37, 5.53, 34.49], [-0.24, 7.69, 33.65], [2.54, 7.8, 32.75], [2.39, 5.46, 32.67], [0.67, 7.7, 31.76], [0.44, 5.48, 31.6], [3.29, 5.42, 30.85], [1.84, 7.36, 30.16], [-3.86, 7.69, 43.4], [0.79, 3.3, 43.63], [3.57, 7.69, 42.81], [-1.0, 3.3, 42.63], [1.81, 3.31, 41.87], [0.06, 1.09, 40.91], [-1.55, 7.69, 40.03], [-1.82, 9.88, 39.94], [-3.47, 7.69, 39.11], [0.93, 3.32, 39.04], [-0.69, 1.18, 38.22], [-2.53, 7.61, 37.18], [0.51, 3.29, 36.36], [0.24, 1.11, 36.3], [-1.37, 7.7, 35.43], [-1.64, 9.9, 35.37], [-3.31, 7.71, 34.52], [-0.24, 3.31, 33.65], [-2.22, 9.83, 32.76], [-2.1, 7.68, 32.72], [0.57, 3.3, 31.63], [0.61, 1.15, 31.9], [-1.26, 7.7, 30.85], [1.89, 3.34, 30.09], [0.79, 9.89, 43.4], [-3.87, 5.49, 43.63], [-1.08, 9.89, 42.81], [3.65, 5.5, 42.63], [-2.85, 5.5, 41.87], [0.06, 9.87, 40.91], [-1.55, 3.3, 40.03], [-1.82, 5.49, 39.94], [1.19, 9.88, 39.11], [-3.73, 5.51, 39.04], [-0.69, 9.96, 38.22], [2.12, 9.8, 37.18], [0.51, 12.07, 36.36], [0.24, 9.88, 36.3], [-1.37, 3.31, 35.43], [-1.64, 5.51, 35.37], [1.35, 9.91, 34.51], [-0.34, 12.05, 33.56], [-2.17, 5.5, 32.78], [-2.07, 3.32, 32.65], [-4.02, 5.53, 31.66], [0.63, 9.89, 31.87], [-1.33, 3.48, 30.66], [-2.66, 5.59, 30.16]], "largest_force_eV_per_A": 0.061}, "notes_on_the_results": {"warnings": ["The Fermi level has reached r²SCAN's own valence band, whose carriers hold it back, so the barriers are less sure. The edges are read just behind the relaxed atoms.", "A negative barrier's size isn't reliable, since the edges were corrected after the charge had settled, and the k-mesh misses the band's extremum. It means that there is little or no barrier, and that the other is about the gap.", "The joined cell has rearranged, moving an atom of Li in Li₂AgSb by 1.5 Å, and another search could end elsewhere.", "Alone, the slab of Li₂AgSb has rearranged, moving an atom of Li by 2.0 Å, much as in the joined cell. Its bare levels are that slab's, and the work is measured against it."]}, "run_times": ["structure search with the learned potential PET-MAD and D3 (152 atoms): 236 s on 16 vCPUs (AMD EPYC).", "r²SCAN+rVV10 potentials and edges of a bulk crystal in our DFT code (4 atoms): 6 s on 16 vCPUs (AMD EPYC).", "HSE06 band edges of a bulk crystal in our DFT code (4 atoms): 9 s on 16 vCPUs (AMD EPYC).", "r²SCAN+rVV10 relaxation of a slab in our DFT code, 9 runs (72 to 152 atoms): 38 to 1,513 s each on 16 vCPUs (AMD EPYC, Intel Xeon).", "r²SCAN+rVV10 single point of a slab in our DFT code, 7 runs (72 to 152 atoms): 54 to 396 s each on 16 vCPUs (Intel Xeon)."]}